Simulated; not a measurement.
{"formula": "AgW2O2F9", "space_group": "P2/c", "property": "Bader charges", "method": {"name": "r²SCAN+rVV10, with Bader's analysis of the density", "program": "our DFT code", "known_error": "In our tests on over 100 crystals, our DFT code's and VASP's mean charges of an element differed by 0.01 e in the median, and by about 0.3 e at most, in perchlorates, where our DFT code's match a calculation with all the electrons."}, "notes": ["Sites are numbered by element in the order of the structure's list, and are given only where an element's atoms differ by 0.05 e or more.", "A Bader charge is not an oxidation state: in a salt it's usually smaller, and in an alloy it also counts how the atoms share the space.", "Our own script averages the atoms' charges, and gives any maximum of the density on a bond between two like atoms of a non-metal or metalloid to those atoms.", "The values leave out spin–orbit coupling.", "The remaining notes are on the crystal's structure and ground state.", "r²SCAN+rVV10 puts Cu's and Ag's filled d levels too high, so such a compound's gap is typically 1 to 2 eV too narrow, and can close.", "With spin–orbit coupling a gap in r²SCAN+rVV10 is usually too narrow, so it needn't be nearer the real one than the gap without."], "structure": {"cell": {"a": 5.22, "b": 4.872, "c": 14.973, "beta": 104.08}, "sites": [["Ag", "2e", 0, 0.1601, 0.25], ["W", "4g", 0.3609, 0.2738, 0.6124], ["O", "4g", 0.2519, 0.3981, 0.5053], ["F", "2f", 0.5, 0.8959, 0.25], ["F", "4g", 0.1012, 0.4122, 0.6682], ["F", "4g", 0.1712, 0.0558, 0.1006], ["F", "4g", 0.3427, 0.0812, 0.9012], ["F", "4g", 0.4228, 0.4362, 0.3334]], "relaxed_in": "r²SCAN+rVV10", "starting_structure": "a guess, made by putting other elements into another crystal's structure, and relaxing or resizing it with learned potentials"}, "values": {"mean_charges_e": {"Ag": 0.89, "W": 3.29, "O": -0.79, "F": -0.65}, "charges_of_unlike_sites_e": {"F1": -0.78, "F2": -0.65, "F3": -0.64, "F4": -0.63, "F5": -0.64}, "mean_basin_volumes_Å3": {"Ag": 18.9, "W": 8.7, "O": 15.4, "F": 13.1}}, "ground_state": {"method": "r²SCAN+rVV10", "program": "our DFT code", "energy_above_hull_meV_per_atom": 0, "magnetic_order": "none"}, "run_times": {"this_property": ["Our DFT code, r²SCAN+rVV10 single point with Bader charges (28 atoms, 112 k-points): 17 s on 16 vCPUs (AMD EPYC)."]}}